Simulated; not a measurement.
{"material": "P6₃/mmc Ti₂AlN(0001) on Fm-3m HfO₂(111)", "family": "metals on semiconductors and insulators", "design": {"substrate": "HfO2 Fm-3m", "film": "Ti2AlN", "fit": 1}, "method": "One abrupt interface between two stoichiometric slabs in vacuum, at 0 K, with the film strained to the substrate. Indices are on the axes of each space group's standard setting. Each crystal was relaxed beforehand in r²SCAN+rVV10 in VASP. The learned potential PET-MAD ranked its faces and endings, and with D3 chose the arrangement, and but for magnetic metals and some other magnets set the film's thinning and inner displacements and each slab's far face, which DFT holds as they are. r²SCAN+rVV10 in our DFT code (PAW, 480 eV, dipole correction) relaxed up to 6 Å on each side of the interface, and the same atoms of each slab alone, for up to three pairs of endings. The values are those of the pair with the highest work of separation less the cost of its two cuts, which is the potential's less what the bare slabs gain in DFT. Band edges are those of the unstrained bulk crystals in HSE06, plus any spin–orbit shift from r²SCAN in VASP, lined up by the atoms' potentials in each slab's middle, and followed to the interface along any field there.", "check_against_measurements": {"summary": "The barriers were compared with published measurements on 249 pairs, whatever face was measured and with a pair's two barriers related by its measured gap, and were 0.45 eV off for electrons and 0.53 for holes (root mean square), with the largest misses on wide gaps. Their differences between two substrates under one metal beat predicting none, though for electrons only narrowly without the gaps of over 5 eV, but those between two metals on one substrate didn't: they were 0.44 eV off against 0.38, though 70% of those measured at 0.2 eV or more had the right sign. The works were compared with those of 62 pairs, mostly from liquid drops on ceramics or glass and then raised by 28% (the median by which the solid metals' calculated surface energies exceed their liquids' measured surface tensions), and were 0.76 J/m² too high on average, most of all on nitrides, SiC and diamond, and their differences were worse than predicting none (1.04 against 0.54 J/m²). The dipole is unchecked. Where two metals' barriers were calculated to differ by 0.65 eV or more, the measured difference was typically a third of that, so a ranking of metals is the calculation's, and may not hold in real contacts. The 25 electron barriers that were calculated at 0.6 eV or less, with 1.5 eV or more for holes, were 0.5 eV too low on average. About a fifth of the library was added after this comparison: most of its magnets, ordered alloys and semimetals, every crystal of over 24 atoms, and those with Pr, Nd or a noble gas. Eleven electron barriers with those metals, seven of them Cr's, were then 0.77 eV off, or 0.43 without Cr on BN, which was 2.2 eV too low. Three more were stopped unfinished.", "properties": {"electron barrier": {"bar": "missed, with an error in a change of substrate of 0.63 eV, against a bar of 0.40 and 1.31 for predicting no change", "least_change_taken_as_resolved": "0.65 eV"}, "hole barrier": {"bar": "missed, with an error in a change of substrate of 0.80 eV, against a bar of 0.40 and 1.71 for predicting no change", "least_change_taken_as_resolved": "0.8 eV"}}, "failed": {"a barrier's change between two metals on one substrate": "an error of 0.44 eV, against a bar of 0.40 and 0.38 for predicting no change", "work of separation": "an error in a change of 1.04 J/m², against a bar of 0.45 and 0.54 for predicting no change"}}, "known_limit": "Against measurements of liquid metals on crystals with a gap, this method's works of separation did worse than predicting no change. They are those of ideal, clean faces, and can be many times the measured ones, above all on diamond, SiC and nitrides. Our DFT code often warns that a k-mesh, which is shifted off Γ, lacks the crystal's symmetry. For 107 bulk crystals with that warning, the HSE06 gaps were within 0.1 eV of VASP's. Its effect on the slabs is untested.", "warnings": ["Nothing tests how far the two crystals would react in time, or whether this interface could be grown. Other faces, endings or oxygen contents can give very different values."], "substrate": {"formula": "HfO2", "space_group": "Fm-3m", "lattice_lengths_A": [5.038, 5.038, 5.038], "face": "(111)", "cells_in_the_ending": 1, "outer_planes_before_relaxing": "O, Hf at 0.7 Å, O at 1.5 Å, O at 2.9 Å", "on_the_relaxed_bare_face": "each element's outermost atom lies at a depth of 0.0 Å for O and 0.8 Å for Hf", "hse06_gap_eV": 5.43, "r2scan_rvv10_gap_without_spin_orbit_coupling_eV": 4.29, "spin_orbit_coupling_included": true, "bare_ionisation_energy_eV": 7.87, "bare_electron_affinity_eV": 2.43}, "film": {"formula": "Ti2AlN", "space_group": "P6_3/mmc", "lattice_lengths_A": [2.975, 2.975, 13.605], "face": "(0001)", "cells_in_the_ending": 1, "outer_planes_before_relaxing": "Ti, N at 1.2 Å, Ti at 2.3 Å", "on_the_relaxed_bare_face": "each element's outermost atom lies at a depth of 0.0 Å for Ti, 1.1 Å for N and 4.4 Å for Al", "note": "The lattice lengths are the unstrained crystal's, and the bare levels the strained film's.", "bare_work_function_eV": 4.92}, "fit": "4 cells of Ti₂AlN(0001) on 3 of HfO₂(111), with [2-1-10] along [1-21], in 33.0 Å² and 95 atoms; the film is strained by +3.7% and +3.7% in the plane and −1.9% along its normal", "values": {"electron_barrier_eV": 1.16, "hole_barrier_eV": 4.27, "work_of_separation_J_per_m2": 2.05, "shortest_distance_across_A": 2.06, "interface_dipole_eV": 1.33}, "standard_errors": {}, "definitions": {"electron_barrier_eV": "The substrate's conduction edge less the Fermi level.", "hole_barrier_eV": "The Fermi level less the substrate's valence edge.", "work_of_separation_J_per_m2": "The energy to part the interface into two relaxed slabs, with the film still strained.", "shortest_distance_across_A": "The shortest distance between an atom of the substrate and one of the film.", "interface_dipole_eV": "How far joining raises the film's levels against the substrate's, from where a common vacuum level puts them."}, "search": ["the learned potential PET-MAD, with D3's dispersion, relaxed 32 placings of 2 pairs of endings, and has a work of separation of 2.91 J/m² for this one", "HfO₂ ends, before relaxing and in one cell of its face, in O, Hf at 0.7 Å, O at 1.5 Å, O at 2.9 Å", "Ti₂AlN ends, before relaxing and in one cell of its face, in Ti, N at 1.2 Å, Ti at 2.3 Å"], "other_endings": ["in the same DFT with Ti₂AlN ending in Al, Ti at 2.2 Å, which ranks 0.81 J/m² behind: electron barrier 0.69 eV, hole barrier 4.74 eV, dipole +0.86 eV and work of separation 1.24 J/m², with a bare work function of 3.99 eV for Ti₂AlN and Al–O nearest across (its joined cell's furthest atom, of O, moved 0.44 Å)"], "bonding": "shortest distance across 2.06 Å (Ti–O, the film's atom first); contacts within 1.17 times their covalent radii and 0.7 Å of both atoms' shortest: Ti–O 21.2 per nm² at 2.06–2.56 Å, Ti–Hf 9.1 per nm² at 2.85–2.97 Å", "structure": {"cell_A": [[0.0, 6.17, 0.0], [-5.344, -3.085, 0.0], [0.0, 0.0, 46.08]], "symbols": "O Hf O O Hf O O Hf O O Hf O O Hf O O Hf O O Hf O O Hf O O Hf O O Hf O O Hf O O Hf O O Hf O O Hf O O Hf O O Hf O O Hf O O Hf O O Hf O O Hf O O Hf O Al Ti N Ti Al Ti N Ti Al Ti N Ti Al Ti N Ti Al Ti N Ti Al Ti N Ti Al Ti N Ti Al Ti N Ti", "substrate_atoms": 63, "positions_from_the_learned_potential_A": [[-3.56, 2.06, 7.05], [-3.57, -0.01, 7.85], [-1.78, 1.03, 8.58], [-3.56, -0.0, 9.98], [-1.79, 1.03, 10.73], [-3.56, 2.06, 11.45], [-1.78, 1.03, 12.92], [-3.56, 2.06, 13.65], [-3.56, 0.0, 14.38], [-3.56, 2.06, 15.83], [-3.56, 0.0, 16.56], [-1.78, 1.03, 17.28], [-3.56, 0.0, 18.74], [-1.78, 1.03, 19.47], [-3.56, 2.06, 20.19], [-1.77, 1.02, 21.65], [-3.55, 2.06, 22.33], [-3.52, 0.03, 23.13], [-3.63, 2.07, 24.71], [-3.45, -0.03, 25.25], [-1.75, 0.99, 25.97], [-5.34, -1.03, 7.05], [-0.0, 6.16, 7.85], [-3.56, 4.11, 8.58], [-5.34, 3.08, 9.98], [-3.57, -2.06, 10.73], [-0.0, 2.06, 11.45], [-3.56, -2.06, 12.92], [-5.34, -1.03, 13.65], [-0.0, 0.0, 14.38], [-5.34, -1.03, 15.83], [-0.0, 0.0, 16.56], [-3.56, -2.06, 17.28], [-0.0, 0.0, 18.74], [-3.56, 4.11, 19.47], [-5.34, -1.03, 20.19], [-3.56, -2.05, 21.69], [-0.01, 2.07, 22.33], [-0.01, 0.04, 23.15], [-5.29, -0.93, 24.66], [-0.04, 0.03, 25.23], [-3.63, -1.94, 26.44], [-1.78, 5.14, 7.05], [-1.78, 3.08, 7.85], [-5.34, 1.03, 8.58], [-1.78, 3.08, 9.98], [-0.01, 4.11, 10.73], [-1.78, 5.14, 11.45], [-0.0, 4.11, 12.92], [-1.78, -1.03, 13.65], [-1.78, 3.09, 14.38], [-1.78, -1.03, 15.83], [-1.78, 3.09, 16.56], [-0.0, 4.11, 17.28], [-1.78, 3.09, 18.74], [0.0, 4.11, 19.47], [-1.78, -1.03, 20.19], [-0.01, 4.12, 21.7], [-1.79, -1.03, 22.32], [-1.8, 3.01, 23.14], [-1.77, 5.05, 24.6], [-1.78, 3.02, 25.31], [-0.17, 4.34, 26.56], [-0.09, 4.26, 39.03], [-4.55, -0.38, 36.83], [-0.99, 2.71, 35.7], [-0.1, 4.25, 34.59], [-4.54, -0.38, 32.41], [-0.1, 4.26, 30.22], [-0.99, 2.73, 29.13], [-4.55, -0.39, 27.99], [-0.09, 1.17, 39.03], [-4.55, 2.71, 36.83], [-0.99, -0.37, 35.7], [-0.1, 1.17, 34.59], [-4.54, 2.71, 32.41], [-0.1, 1.18, 30.21], [-0.96, -0.38, 29.1], [-4.48, 2.72, 28.01], [-2.76, 2.71, 39.03], [-1.87, 1.17, 36.83], [-3.66, 1.17, 35.7], [-2.77, 2.71, 34.59], [-1.87, 1.17, 32.41], [-2.78, 2.7, 30.22], [-3.67, 1.15, 29.12], [-1.87, 1.17, 27.97], [-2.76, -0.37, 39.03], [-1.87, 4.25, 36.83], [-3.66, -1.92, 35.7], [-2.77, -0.38, 34.59], [-1.87, 4.25, 32.41], [-2.75, -0.38, 30.21], [-3.66, -1.91, 29.14], [-1.91, 4.23, 27.99]], "relaxed_positions_A": [[-3.56, 2.06, 7.05], [-3.57, -0.01, 7.85], [-1.78, 1.03, 8.58], [-3.56, -0.0, 9.98], [-1.79, 1.03, 10.73], [-3.56, 2.06, 11.45], [-1.78, 1.03, 12.92], [-3.56, 2.06, 13.65], [-3.56, 0.0, 14.38], [-3.56, 2.06, 15.83], [-3.56, 0.0, 16.56], [-1.78, 1.03, 17.28], [-3.56, 0.0, 18.74], [-1.78, 1.03, 19.47], [-3.56, 2.06, 20.19], [-1.77, 1.0, 21.62], [-3.55, 2.06, 22.4], [-3.52, -0.0, 23.07], [-3.66, 2.01, 24.65], [-3.39, -0.09, 25.26], [-1.76, 0.98, 25.88], [-5.34, -1.03, 7.05], [-0.0, 6.16, 7.85], [-3.56, 4.11, 8.58], [-5.34, 3.08, 9.98], [-3.57, -2.06, 10.73], [-0.0, 2.06, 11.45], [-3.56, -2.06, 12.92], [-5.34, -1.03, 13.65], [0.0, 0.0, 14.38], [-5.34, -1.03, 15.83], [0.0, 0.0, 16.56], [-3.56, -2.06, 17.28], [0.0, 0.0, 18.74], [-3.56, 4.11, 19.47], [-5.34, -1.03, 20.19], [-3.56, -2.06, 21.64], [-0.02, 2.08, 22.39], [-0.0, 0.1, 23.16], [-5.29, -0.84, 24.66], [0.0, 0.06, 25.29], [-3.57, -2.02, 26.27], [-1.78, 5.14, 7.05], [-1.78, 3.08, 7.85], [-5.34, 1.03, 8.58], [-1.78, 3.08, 9.98], [-0.01, 4.11, 10.73], [-1.78, 5.14, 11.45], [0.0, 4.11, 12.92], [-1.78, -1.03, 13.65], [-1.78, 3.09, 14.38], [-1.78, -1.03, 15.83], [-1.78, 3.09, 16.56], [0.0, 4.11, 17.28], [-1.78, 3.09, 18.74], [0.0, 4.11, 19.47], [-1.78, -1.03, 20.19], [-0.01, 4.14, 21.68], [-1.8, -1.05, 22.35], [-1.81, 3.0, 23.09], [-1.75, 5.02, 24.53], [-1.79, 3.03, 25.42], [-0.3, 4.48, 26.57], [-0.1, 4.27, 39.06], [-4.56, -0.37, 36.87], [-1.0, 2.72, 35.73], [-0.11, 4.26, 34.62], [-4.56, -0.37, 32.44], [-0.1, 4.26, 30.26], [-1.0, 2.74, 29.14], [-4.56, -0.38, 27.97], [-0.1, 1.18, 39.06], [-4.56, 2.72, 36.87], [-1.0, -0.37, 35.73], [-0.11, 1.18, 34.62], [-4.56, 2.72, 32.44], [-0.1, 1.19, 30.24], [-0.97, -0.35, 29.09], [-4.5, 2.74, 28.02], [-2.77, 2.72, 39.06], [-1.89, 1.18, 36.87], [-3.67, 1.18, 35.73], [-2.78, 2.72, 34.62], [-1.89, 1.17, 32.44], [-2.79, 2.71, 30.24], [-3.68, 1.15, 29.11], [-1.88, 1.18, 27.92], [-2.77, -0.36, 39.06], [-1.89, 4.26, 36.87], [-3.67, -1.91, 35.73], [-2.78, -0.37, 34.62], [-1.89, 4.26, 32.44], [-2.77, -0.37, 30.22], [-3.67, -1.9, 29.13], [-1.91, 4.22, 28.01]], "largest_force_eV_per_A": 0.089}, "run_times": ["structure search with the learned potential PET-MAD and D3 (95 atoms): 132 s on 16 vCPUs (AMD EPYC).", "r²SCAN+rVV10 potentials and edges of a bulk crystal in our DFT code (3 atoms): 7 s on 16 vCPUs (Intel Xeon).", "HSE06 band edges of a bulk crystal in our DFT code (3 atoms): 8 s on 16 vCPUs (Intel Xeon).", "r²SCAN+rVV10 relaxation of a slab in our DFT code, 5 runs (32 to 95 atoms): 18 to 651 s each on 16 vCPUs (AMD EPYC, Intel Xeon).", "r²SCAN+rVV10 single point of a slab in our DFT code, 5 runs (32 to 95 atoms): 13 to 216 s each on 16 vCPUs (AMD EPYC, Intel Xeon)."]}